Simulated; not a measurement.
{"reaction": "RuHCl3 + H2 → RuH2Cl2 + HCl", "what": "Hydrogenolysis in the gas: one H of H2 takes the place of Cl on Ru, and that leaves with the other.", "about": "One reaction of two uncharged molecules in the gas. The first is a precursor for atomic layer or chemical vapour deposition, a fragment of one or the product of its earlier exchanges, and the other a co-reactant, etchant, by-product or radical that it may meet. Such reactions run where doses overlap, and are only analogues of those on a surface. The reaction was listed by rule, so the same pair may react faster in another way, and its molecules may never have been made. Each is taken as a monomer, though some, such as BH3 and many of Al's, dimerise. Formulas show which atoms are joined, and no multiple bonds.", "method": {"program": "PySCF 2.15.1, in Gaussian basis sets with density fitting. Elements beyond Kr have scalar-relativistic core potentials, and lighter ones no relativity.", "search": "The learned potential OrbMol-v2 searched each molecule's shapes, conformers and spins. It sought the path from random guesses with the bonds half made, and by drawing the free molecules together, and followed each saddle down on both sides. Isomers of one complex are taken to interconvert freely.", "structures": "The lowest few forms of each molecule and the lowest path's saddles were relaxed in ωB97X-D3(BJ), in def2-TZVP with def2-SVP on C and H. So were that path's intermediates, and the reactants' complex and the deepest one where the potential binds them by over 34 kJ/mol, in one whole spin. That functional also gave the harmonic vibrations (by finite differences), the dipoles, the Mayer bond orders and the Hirshfeld charges, whose free atoms are spherical, spin-restricted Hartree–Fock ones.", "energies": "Single points on those structures in def2-TZVPD, with no counterpoise correction. ωB97M-V is the main method, and each molecule has the spin that is lowest in it. Open shells are unrestricted, and so is a singlet saddle, pair's complex or molecule with a partly filled d shell, where ωB97X-D3(BJ) finds that lower. Those states were tested for stability only in that functional, from which the others start. The d⁰ molecules of Cr, Ru and Os were tested too, unless a doubt says otherwise, but are taken as open shells only where all four functionals prefer that by 8 kJ/mol or more, since exact exchange favours it. Other singlet molecules are restricted and untested. r²SCAN has no exact exchange, and usually puts barriers too low. Spin–orbit coupling is left out, but for the levels of free O, OH and halogen atoms, which are from separate first-order PBE0 runs in our DFT code.", "CCSD(T)": "On restricted Hartree–Fock orbitals with a frozen core, in def2-TZVPP, plus MP2's change on going to def2-QZVPP. It isn't extrapolated to a complete basis. Transition metals' outer s and p shells, and the d shells of Ga to Br and In to I, are correlated in these valence bases with no counterpoise correction, which overbinds their saddles and complexes (by up to 26 kJ/mol, or 39%, in a few tests in MP2).", "thermal_terms": "Ideal gases at 1 bar, of rigid rotors with unscaled harmonic vibrations, each in one conformer. The entropy of modes under about 100 cm⁻¹ is damped by Grimme's formula. All the methods share these terms.", "rates": "Transition-state theory from the free reactants over each saddle, with Eckart's tunnelling. That is in series with their meeting, as hard spheres 5 Å across, and with the products' parting, by detailed balance with such a meeting (or for a single product, with its falling apart at kT/h). They're forward rates, in the limit of high pressure, with any complex in a steady state. An error of 10 kJ/mol changes one eightfold at 300 °C. The shared entropies' error can be tenfold too, and isn't in the spread."}, "known_errors": ["Against measurements on small molecules, ωB97M-V missed three of our five marks. Its reaction enthalpies are off by 7 kJ/mol on average (8%) in 27 cases with no transition metal, which passed, and by 20 (24%) in 14 with one, which missed. Its 16 rates of abstraction are off threefold on average, which passed. Its 12 other rates are off twentyfold, and their changes between like cases by 106%, which missed. The worst are its only two of transition metals: Ti(NMe2)4 with NH3 is ten million times too slow, for no known reason, and Fe(CO)4 with H2, which changes spin, 20,000 times too fast. Its 20 activation energies are off by 7 kJ/mol (42%), which missed. In that order CCSD(T), which lacks that Ti case, is off by 6%, 16%, elevenfold, eightfold and 21%. Four more cases have no calculated rate. Nearly all the rates are of silanes and germanes, and none is of Mo, W, Ru, Rh or Ir, nor of an exchange between centres, a silylation, an addition to an oxo or a transfer of O.", "In 47 random cases with a rate, most of them small, a separate search from other random starts gave one over ten times higher in 1 (2%), by 300,000 times, and over ten times lower in 2.", "DFT refines only the potential's lowest saddle for a stage, unless that fails. "], "molecules": {"RuHCl3": {"spin": "singlet", "other_spins_over_it_kJ_mol": {"triplet": {"ωB97M-V": 3.0, "PW6B95-D3(BJ)": 1.9, "PBE0-D3(BJ)": -4.0, "r²SCAN-D4": -6.3}}, "reacting_bonds": ["Ru–Cl 2.16 Å, order 1.07"], "charges_e": ["Ru +0.44"], "dipole_D": 0.09, "symmetry_number": 3}, "H2": {"spin": "singlet", "reacting_bonds": ["H–H 0.76 Å, order 1.00"], "dipole_D": 0.0, "symmetry_number": 2}, "RuH2Cl2": {"spin": "triplet", "other_spins_over_it_kJ_mol": {"singlet, as one determinant that mixes spins (⟨S²⟩ is 1.00 in ωB97M-V), so the pure spin's gap can be twice this": {"ωB97M-V": 35.6, "PW6B95-D3(BJ)": 31.1, "PBE0-D3(BJ)": 32.4, "r²SCAN-D4": 34.7}}, "reacting_bonds": ["Ru–H 1.54 Å, order 0.95"], "charges_e": ["Ru +0.44"], "dipole_D": 0.47, "symmetry_number": 2}, "HCl": {"spin": "singlet", "reacting_bonds": ["H–Cl 1.28 Å, order 0.99"], "dipole_D": 1.26, "symmetry_number": 1}}, "reaction_enthalpy_at_298_K_kJ_mol": {"ωB97M-V": -12.5, "PW6B95-D3(BJ)": 0.5, "PBE0-D3(BJ)": -11.7, "r²SCAN-D4": -0.3, "CCSD(T)": -10.1, "range": "13.0 kJ/mol, of values near zero", "signs": "too near zero to tell"}, "of_which_zero_point_kJ_mol": 5.0, "reaction_entropy_at_298_K_J_mol_K": 37.5, "ωB97M-V_reaction_free_energy_at_1_bar_kJ_mol": {"100 °C": -26.6, "200 °C": -30.4, "300 °C": -34.1, "400 °C": -37.7}, "paths": [{"whole_spin": "singlet", "tries": 192, "path": "The lowest found. A lower one may exist.", "stages": [{"saddle_between": "the reactants' complex and the products' complex, by descents in DFT", "imaginary_mode_cm-1": "401i", "enthalpy_over_the_free_reactants_at_298_K_kJ_mol": {"ωB97M-V": 57.6, "PW6B95-D3(BJ)": 69.1, "PBE0-D3(BJ)": 55.0, "r²SCAN-D4": 59.5, "CCSD(T)": 56.6, "range": "14.1 kJ/mol, 24% of their mean size", "signs": "agree"}, "of_which_zero_point_kJ_mol": 7.1, "entropy_at_298_K_J_mol_K": -104.4, "parting": ["Ru–Cl 2.40 Å, order 0.70", "H–H 1.92 Å, order 0.00"], "forming": ["Ru–H 1.60 Å, order 0.58", "H–Cl 1.55 Å, order 0.42"], "other_bonds_between_the_two": ["Ru–H 1.65 Å, order 0.52", "H–H 0.99 Å, order 0.39"], "charge_on_the_first_reactants_atoms_e": -0.09, "structure_Å": "Ru 0.00 0.00 0.00; Cl 0.38 2.13 -0.46; Cl -0.28 -1.03 1.98; Cl 0.37 -2.25 -0.77; H -1.58 -0.06 -0.05; H -1.26 0.15 -0.96; H 0.34 -0.83 -1.39"}], "lowest_complexes_found": [{"what": "the products' complex", "enthalpy_over_the_free_reactants_at_298_K_kJ_mol": {"ωB97M-V": -3.0, "PW6B95-D3(BJ)": 20.7, "PBE0-D3(BJ)": 14.8, "r²SCAN-D4": 46.8, "range": "49.8 kJ/mol, 234% of their mean size", "signs": "differ"}, "entropy_at_298_K_J_mol_K": -96.7, "parting": ["Ru–Cl 2.47 Å, order 0.46", "H–H 3.43 Å, order 0.00"], "forming": ["Ru–H 1.56 Å, order 0.61", "H–Cl 1.31 Å, order 0.87"], "other_bonds_between_the_two": ["H–H 1.02 Å, order 0.36"], "charge_on_the_first_reactants_atoms_e": -0.17}]}, {"whole_spin": "triplet", "tries": 240, "path": "None was found, which doesn't show that the reaction is slow."}], "rates": {"whole_spin": "singlet", "caution": "Some of these results are doubtful; see the notes after them.", "°C": [100, 200, 300, 400], "log10_rate_constant_cm3_per_molecule_and_s": {"ωB97M-V": [-19.9, -18.0, -16.8, -15.9], "PW6B95-D3(BJ)": [-21.5, -19.3, -17.8, -16.8], "PBE0-D3(BJ)": [-19.5, -17.7, -16.5, -15.7], "r²SCAN-D4": [-20.1, -18.2, -16.9, -16.0], "CCSD(T)": [-19.7, -17.9, -16.7, -15.8], "range": [2.0, 1.6, 1.3, 1.1]}, "ωB97M-V_log10_chance_per_collision": [-11.1, -9.2, -8.1, -7.2], "ωB97M-V_limited_at_300_°C_by": "a saddle", "ωB97M-V_tunnelling_factor_at_the_highest_saddle": [1.1, 1.1, 1.0, 1.0], "notes_on_the_results": {"caution": ["The triplet path has no rate, and may lie lower, so the real rate may be far higher than the one given."]}}, "doubts": ["Some of these results are doubtful; see the notes after them."], "notes_on_the_results": {"doubts": ["RuHCl3 is lower as a triplet in PBE0-D3(BJ) (4 kJ/mol) and r²SCAN-D4 (6 kJ/mol), but every method's values are for the singlet.", "The rate is the singlet path's, which the products in their lowest spins can reach only by a change of spin. That crossing wasn't calculated, and can make it far slower, unless they can first form in that spin at little cost.", "The triplet path has no rate, and may lie lower, so the real rate may be far higher than the one given."]}, "run_times": ["search over shapes, conformers and spins, with the learned potential OrbMol-v2, 4 runs (2 to 5 atoms): 10 to 26 s each on 4 vCPUs (AMD EPYC, Intel Xeon).", "ωB97X-D3(BJ) relaxations and vibrations, and single points in four functionals, in PySCF, 2 runs (5 atoms): 1,188 to 2,444 s each on 16 vCPUs (AMD EPYC).", "ωB97X-D3(BJ) relaxations and vibrations, and single points in four functionals, in PySCF, 2 runs (2 atoms): 8 s each on 4 vCPUs (AMD EPYC).", "search for a reaction's path, with the learned potential OrbMol-v2, 4 runs (7 atoms): 207 to 258 s each on 16 vCPUs (AMD EPYC).", "ωB97X-D3(BJ) saddle search and vibrations, and single points in four functionals, in PySCF (7 atoms): 702 s on 8 vCPUs (AMD EPYC).", "ωB97X-D3(BJ) relaxation of a complex, its vibrations, and single points in four functionals, in PySCF (7 atoms): 279 s on 8 vCPUs (AMD EPYC).", "CCSD(T) in a triple-zeta basis, and MP2 in that and a quadruple-zeta one, in PySCF, 3 runs (5 to 7 atoms): 322 to 620 s each on 8 vCPUs (AMD EPYC).", "CCSD(T) in a triple-zeta basis, and MP2 in that and a quadruple-zeta one, in PySCF, 2 runs (2 atoms): 4 s each on 4 vCPUs (AMD EPYC)."]}